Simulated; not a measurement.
{"title": "Diffusion of Cl through W₂C, as an interstitial", "series": ["Cl in conducting carbides, between the sites", "Light impurities in W₂C, between the sites"], "method": "Plane-wave PAW DFT in VASP 6.6.1, in a neutral periodic cell of the ideal crystal, of fixed size, with no spin–orbit coupling. The supercells have no spin, though PBEsol tested the guest's main structures for a moment. The learned potentials PET-OMat-S 1.0 and PET-MAD-S 1.6 proposed structures and shaped the optimiser's steps, and give none of the values. r²SCAN relaxed them with quicker settings: a coarse 2×2×2 k-mesh, a smearing of 0.2 eV, a cutoff of 400 eV, and softer PAW datasets, some with fewer semicore shells. Those also gave the guest's force constants, by central differences with the host held still. Its final energies are single points at 500 eV, with the recommended or harder datasets, on a 5×5×5 mesh in the coarse mesh's density (Harris's energy), extrapolated from a smearing of 0.1 eV to none. For those each structure was given any symmetry that it had within 0.1 Å, and stretched to those datasets' lattice, which was relaxed at 800 eV. r²SCAN+rVV10, PBEsol and RPBE gave single points at those structures on the coarse mesh, stretched to each one's own lattice (for r²SCAN+rVV10 only to first order, by the pressure), and take r²SCAN's correction for the mesh and its force constants. Each relaxed its own gases and elements.", "search": "Between them the potentials found 44 forms and tried 183 paths. r²SCAN's runs on those that could matter numbered 60 for single points, 1 for relaxations and 6 for searches for saddles. Each new saddle that converged was followed down to its ends. Twenty random cases were searched again, harder and from another seed but with the same potentials. They gave no path that was over 0.02 eV (1%) lower. The guest may push out a host atom that stays near, but the crystal has no other defect. In a real film, grain boundaries are often much faster than the lattice.", "definitions": "A migration barrier is the highest saddle of the lowest path found on which the guest can travel without end in those directions, over its lowest form. Directions are on the conventional cell's three axes. The diffusivity is a lone interstitial's, from harmonic transition-state theory for each hop found, summed over the crystal's network of them. It counts only the guest's own vibrations, and leaves out the host's, tunnelling, recrossing, expansion, melting and changes of phase. The theory fails where a barrier is under a few kT, and an error of 0.1 eV is 0.75 decades at 400 °C. The activation energy and D₀ are those of the tangent to ln D against 1/kT. The permeability is the interstitials' steady flux times a film's thickness, with 1 bar of each named gas on one side and no guest on the other. It assumes a dilute solution, surfaces in equilibrium with the gases, and that no compound of the guest forms, so under a reactive gas it's only a coefficient, to be scaled down to the guest's real activity. A relaxation volume is the defect's swelling of the crystal at a fixed shape: the rise in the cell's pressure times its volume, over the bulk modulus for an even scaling of the perfect crystal. A free crystal's can differ much where the crystal is anisotropic or its atoms shift under pressure, and a small one even in sign. The strain energy is roughly what the even swelling would release, and hasn't been taken off.", "known_errors": "We found no sound measurement for this sort of guest and host, so these values are unchecked. In tests, a still finer mesh moved barriers by up to 0.04 eV (3%) in eight cases, harder datasets at 600 eV by up to 0.01 eV (1%) in six, and a self-consistent density by as much in five. The fine mesh's own correction can be 0.2 eV (about 10%), so the path that the coarse one chose may not be quite the lowest. The cell's size wasn't tested. Relaxation volumes come from the coarse mesh, and were up to 12% off for five interstitials, and probably about 20% for copper's vacancy, though one doubtful test gave 50%. A hop that seemed to lie well under the highest had only one single point, which can miss its top.", "doubts": ["Some of these results are doubtful; see the notes after them."], "host": {"name": "W₂C", "structure": "ε-Fe₂N type, a hexagonal metal with half its octahedral holes filled", "space_group": "P-31m (162)", "r²SCAN lattice constants, Å": [5.234, 5.234, 4.748], "r²SCAN bulk modulus, under a uniform stretch with no relaxation, GPa": 356, "supercell": "108 sites, about 11 Å or more from their images", "formation energy, eV per atom": {"r²SCAN": -0.01, "r²SCAN+rVV10": -0.01, "PBEsol": -0.07, "RPBE": -0.04}, "r²SCAN mean Bader charges, e": {"W": 0.85, "C": -1.71}}, "traps": "In r²SCAN, the C vacancy binds this guest by 0.98 eV. In r²SCAN, the W vacancy binds this guest by 3.81 eV. That vacancy isn't a plain one: with the guest a host atom leaves its site. With vacancies in equilibrium, r²SCAN has at most about 10^-19 of the guests as interstitials at 400 °C. So a measured diffusivity would be that much lower, unless the guest moves faster with vacancies, which wasn't calculated. Such traps lower the effective diffusivity, but not the steady permeation by interstitials.", "values": {"migration barrier within the (0 0 1) plane, eV": {"static": {"r²SCAN": 1.25, "r²SCAN+rVV10": 1.28, "PBEsol": 0.89, "RPBE": 1.01}, "with zero-point energies": {"r²SCAN": 1.24, "r²SCAN+rVV10": 1.27, "PBEsol": 0.88, "RPBE": 1.0}}, "migration barrier in all three dimensions, eV": {"static": {"r²SCAN": 2.21, "r²SCAN+rVV10": 2.27, "PBEsol": 2.39, "RPBE": 2.12}, "with zero-point energies": {"r²SCAN": 2.2, "r²SCAN+rVV10": 2.26, "PBEsol": 2.38, "RPBE": 2.11}}, "agreement": "r²SCAN, r²SCAN+rVV10, PBEsol and RPBE put the lowest static barrier from 0.89 to 1.28 eV, a spread of 31% of r²SCAN's value.", "directions": "At its barrier, travel in all three dimensions is by separate channels or layers that run different ways, and one guest keeps to one of them. They meet 2.63 eV over the lowest form, in r²SCAN with the quicker settings.", "diffusivity in the fastest direction": {"direction, in r²SCAN at 400 °C": "within the (0 0 1) plane", "log₁₀ D, with D in m²/s": {"100 °C": {"r²SCAN": -23.3, "r²SCAN+rVV10": -23.6, "PBEsol": -18.4, "RPBE": -20.0}, "400 °C": {"r²SCAN": -15.8, "r²SCAN+rVV10": -16.0, "PBEsol": -13.1, "RPBE": -13.9}, "800 °C": {"r²SCAN": -12.3, "r²SCAN+rVV10": -12.4, "PBEsol": -10.6, "RPBE": -11.1}}, "activation energy at 400 °C, eV": {"r²SCAN": 1.25, "r²SCAN+rVV10": 1.28, "PBEsol": 0.89, "RPBE": 1.01}, "log₁₀ D₀ at 400 °C, with D₀ in m²/s": {"r²SCAN": -6.4, "r²SCAN+rVV10": -6.4, "PBEsol": -6.4, "RPBE": -6.4}}, "diffusivity in the slowest direction": {"direction, in r²SCAN at 400 °C": "along [0 0 1]", "log₁₀ D, with D in m²/s": {"100 °C": {"r²SCAN": -35.3, "r²SCAN+rVV10": -36.0, "PBEsol": -37.7, "RPBE": -34.0}, "400 °C": {"r²SCAN": -22.2, "r²SCAN+rVV10": -22.6, "PBEsol": -23.5, "RPBE": -21.5}, "800 °C": {"r²SCAN": -16.1, "r²SCAN+rVV10": -16.4, "PBEsol": -17.0, "RPBE": -15.7}}, "activation energy at 400 °C, eV": {"r²SCAN": 2.17, "r²SCAN+rVV10": 2.23, "PBEsol": 2.35, "RPBE": 2.08}, "log₁₀ D₀ at 400 °C, with D₀ in m²/s": {"r²SCAN": -5.9, "r²SCAN+rVV10": -5.9, "PBEsol": -5.9, "RPBE": -5.9}}, "log₁₀ of the permeability in the fastest direction, in atoms m⁻¹ s⁻¹": {"under Cl₂": {"100 °C": {"r²SCAN": -71.7, "r²SCAN+rVV10": -69.4, "PBEsol": -65.9, "RPBE": -75.4}, "400 °C": {"r²SCAN": -32.2, "r²SCAN+rVV10": -30.9, "PBEsol": -29.0, "RPBE": -34.2}, "800 °C": {"r²SCAN": -13.8, "r²SCAN+rVV10": -13.0, "PBEsol": -11.8, "RPBE": -15.1}}, "under HCl and H₂": {"100 °C": {"r²SCAN": -85.0, "r²SCAN+rVV10": -82.6, "PBEsol": -78.7, "RPBE": -87.8}, "400 °C": {"r²SCAN": -39.8, "r²SCAN+rVV10": -38.5, "PBEsol": -36.3, "RPBE": -41.3}, "800 °C": {"r²SCAN": -18.7, "r²SCAN+rVV10": -17.9, "PBEsol": -16.5, "RPBE": -19.7}}}}, "the lowest form, in r²SCAN": {"form": "The guest lies 2.11 Å from the nearest site, which is one of W.", "guest's nearest atoms' distances, Å": {"C": [2.49, 2.49, 2.95, 2.95, 2.95, 2.95, 2.95, 2.95], "W": [2.51, 2.51, 2.51, 2.51, 2.51, 2.51]}, "guest's Bader charge, e": -0.69, "guest's Bader volume, Å³": 13.4, "quanta of the guest's vibrations, meV": [31, 31, 38], "relaxation volume, Å³": 14.4, "strain energy of the fixed cell, eV": 0.17, "atoms around the guest (x y z from it, Å)": "C 0.00 0.00 -2.49; C 0.00 0.00 2.49; W 1.02 -1.76 1.47; W -2.03 0.00 1.47; W -1.02 -1.76 -1.47; W 1.02 1.76 1.47; W 2.03 0.00 -1.47; W -1.02 1.76 -1.47; C 2.55 1.47 0.00; C 0.00 2.95 0.00; C 0.00 -2.95 0.00; C -2.55 -1.47 0.00; C 2.55 -1.47 0.00; C -2.55 1.47 0.00"}, "the highest saddle for travel within the (0 0 1) plane, in r²SCAN": {"on a hop in which": "the guest moves 2.13 Å", "form": "The guest lies 2.11 Å from the nearest site, which is one of W.", "guest's nearest atoms' distances, Å": {"W": [2.38, 2.38, 2.38, 2.38, 2.38, 2.38], "C": [2.56, 2.56, 2.96, 2.96, 2.96]}, "guest's Bader charge, e": -0.9, "guest's Bader volume, Å³": 12.8, "quanta of the guest's vibrations across the path, meV": [33, 46], "relaxation volume, Å³": 15.5, "strain energy of the fixed cell, eV": 0.2, "atoms around the guest (x y z from it, Å)": "W -1.03 -1.59 1.44; W 1.89 -0.10 1.44; W -0.86 1.69 1.44; W -1.89 -0.10 -1.44; W 1.03 -1.59 -1.44; W 0.86 1.69 -1.44; C 0.00 0.00 2.56; C 0.00 0.00 -2.56; C -2.57 -1.48 0.00; C 2.57 -1.48 0.00; C 0.00 2.96 0.00"}, "path": {"about": "These hops can be repeated without end, with any steps between forms that differ by under 0.35 Å, which are taken to have no barrier and aren't listed. Energies here are r²SCAN's with the quicker settings, which can be 0.1 eV or more off, over form A, which is the lowest. A form with no energy wasn't fully relaxed in DFT, and its shape may be a learned potential's. A is in none of these hops, so the barrier includes their forms' height over it, and reaching them from A may cost more.", "forms": {"A": {"energy, eV": 0.0, "form": "The guest lies 2.11 Å from the nearest site, which is one of W.", "guest's nearest atoms' distances, Å": {"C": [2.49, 2.49, 2.95, 2.95, 2.95, 2.95, 2.95, 2.95], "W": [2.51, 2.51, 2.51, 2.51, 2.51, 2.51]}}, "B": {"energy, eV": null, "form": "The guest lies 1.49 Å from the nearest site, which is one of W. Sites with no atom of their own within 0.7 Å: W (1.5 Å from the guest), W (1.5 Å from the guest). An atom of W (2.2 Å from the guest) lies off the sites, or shares one. An atom of W (2.2 Å from the guest) lies off the sites, or shares one.", "guest's nearest atoms' distances, Å": {"W": [2.22, 2.22, 2.48, 2.49, 2.83, 2.84], "C": [2.69, 2.7, 2.71, 2.72]}}, "C": {"energy, eV": null, "form": "The guest lies 1.49 Å from the nearest site, which is one of W. Sites with no atom of their own within 0.7 Å: W (1.5 Å from the guest), W (1.5 Å from the guest). An atom of W (2.2 Å from the guest) lies off the sites, or shares one. An atom of W (2.2 Å from the guest) lies off the sites, or shares one.", "guest's nearest atoms' distances, Å": {"W": [2.21, 2.22, 2.43, 2.45], "C": [2.53, 2.69, 2.7]}}}, "hops": [{"from": "B", "to": "C", "top, eV": null, "note": "No saddle was shown to join these forms. The path is a learned potential's or a straight one, which DFT checked only by single points."}, {"from": "C", "to": "B", "top, eV": null, "note": "No saddle was shown to join these forms. The path is a learned potential's or a straight one, which DFT checked only by single points."}, {"from": "B", "to": "B", "in which": "the guest moves 2.13 Å", "top, eV": 1.33}]}, "notes_on_the_results": {"doubts": ["The hop that limits travel in all three dimensions has no final energy, so that barrier is rougher."]}, "run_times": ["a perfect crystal, relaxed in r²SCAN in VASP, 4 runs (1 to 9 atoms): 68 to 2,898 s each on 32 vCPUs (AMD EPYC).", "a perfect crystal, relaxed in PBEsol in VASP, 3 runs (1 to 9 atoms): 49 to 1,292 s each on 32 vCPUs (AMD EPYC, Intel Xeon).", "a perfect crystal, relaxed in RPBE in VASP, 3 runs (1 to 9 atoms): 35 to 845 s each on 32 vCPUs (AMD EPYC, Intel Xeon).", "a perfect crystal, relaxed in r²SCAN+rVV10 in VASP, 3 runs (1 to 9 atoms): 68 to 3,375 s each on 32 vCPUs (AMD EPYC, Intel Xeon).", "a reference gas, relaxed in r²SCAN in VASP, with its vibrations, 3 runs (2 atoms): 197 to 272 s each on 16 vCPUs (AMD EPYC).", "a reference gas, relaxed in PBEsol in VASP, with its vibrations, 3 runs (2 atoms): 118 to 195 s each on 16 vCPUs (AMD EPYC).", "a reference gas, relaxed in RPBE in VASP, with its vibrations, 3 runs (2 atoms): 90 to 118 s each on 16 vCPUs (AMD EPYC).", "a reference gas, relaxed in r²SCAN+rVV10 in VASP, with its vibrations, 3 runs (2 atoms): 550 to 918 s each on 16 vCPUs (AMD EPYC).", "single points in r²SCAN and r²SCAN+rVV10 in VASP, with Bader charges by critic2, and r²SCAN's levels on the fine mesh, 5 runs (108 to 109 atoms): 3,348 to 7,533 s each on 32 vCPUs (AMD EPYC, Intel Xeon).", "a PBEsol single point in VASP, on the coarse mesh, 5 runs (108 to 109 atoms): 825 to 1,292 s each on 16 vCPUs (AMD EPYC).", "a RPBE single point in VASP, on the coarse mesh, 5 runs (108 to 109 atoms): 739 to 1,452 s each on 16 vCPUs (AMD EPYC, Intel Xeon).", "a search for forms and paths with the learned potential PET-OMat-S 1.0, which only proposes structures (109 atoms): 1,529 s on 8 vCPUs (AMD EPYC).", "a search for forms and paths with the learned potential PET-MAD-S 1.6, which only proposes structures (109 atoms): 1,063 s on 8 vCPUs (AMD EPYC).", "the choice of the next runs, with any further paths from the learned potential PET-OMat-S 1.0, 9 runs: 3 to 269 s each on 4 vCPUs (AMD EPYC, Intel Xeon).", "a r²SCAN single point in VASP, to screen a proposed structure, 60 runs (109 atoms): 512 to 1,330 s each on 16 vCPUs (AMD EPYC, Intel Xeon).", "a r²SCAN relaxation in VASP, with the guest's force constants (109 atoms): 4,003 s on 32 vCPUs (Intel Xeon).", "a r²SCAN search for a saddle in VASP, with the guest's force constants and a descent to its ends, 5 runs (109 atoms): 2,267 to 13,667 s each on 32 vCPUs (AMD EPYC, Intel Xeon).", "a r²SCAN search for a saddle in VASP, from an elastic band, with the guest's force constants and a descent to its ends (109 atoms): 19,102 s on 32 vCPUs (AMD EPYC).", "PBEsol single points in VASP, with and without spin, 2 runs (109 atoms): 1,336 to 2,964 s each on 16 vCPUs (AMD EPYC)."]}